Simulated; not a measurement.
{"series": "The ideal strength of C11b MoSi2 in shear on (1 1 0) along [1 -1 1], by pressure", "what_changes": "the hydrostatic pressure", "about": "These values are gathered from the members' own records, and the series may have further members that aren't given here. A pair of members is compared in the methods that have both. The methods disagree on it if two put it in opposite orders, each by more than any stated margin, and it's otherwise too close to tell if one is within that margin. Signs are counted likewise. A percentage is null where the mean size is within the margin. Agreement between methods doesn't show that they're right.", "quantities": [{"quantity": "the peak stress, in GPa", "methods_and_checks": [{"for": ["-2 GPa", "4 GPa", "8 GPa"], "about": "The ideal strength is the first peak of the true stress against the engineering strain, along a path that keeps the cell's periodicity and the symmetry that the load leaves. It is an upper bound for a crystal with no defects, and real ones usually fail far below it. Each functional followed its own path in VASP 6.6.1 (a patched build). Values of this sort haven't been checked against measurements."}, {"for": ["0 GPa"], "about": "The ideal strength is the first peak of the true stress against the engineering strain, along a path that keeps the cell's periodicity and the symmetry that the load leaves. It is an upper bound for a crystal with no defects, and real ones usually fail far below it. Each functional followed its own path in VASP 6.6.1 (a patched build). On the cases calculated so far, the main method missed its check against published measurements, most of them taken from abstracts or at second hand: a crystal's lowest limit in shear differed from the stress at an indenter's first pop-in by 38% (1.9 GPa) at the median of 22 crystals, and was the higher in 12, and the order was right in 83% of the pairs whose measurements differ by over 30%."}], "members": [{"member": "-2 GPa", "r2SCAN": 30.5, "PBEsol": 28.8, "RPBE": 26.4}, {"member": "0 GPa", "r2SCAN": 31.3, "PBEsol": 29.6, "RPBE": 27.3}, {"member": "4 GPa", "r2SCAN": 32.8, "PBEsol": 31.1, "RPBE": 28.8}, {"member": "8 GPa", "r2SCAN": 34.3, "PBEsol": 32.4, "RPBE": 30.3}], "agreement": {"margin": 0.2, "all methods": {"on_each_member's_sign": {"agree": 4, "disagree": 0}, "on_each_pair's_order": {"agree": 6, "disagree": 0}}, "PBEsol against r2SCAN": {"on_each_member's_sign": {"agree": 4, "disagree": 0}, "on_each_pair's_order": {"agree": 6, "disagree": 0}, "mean_difference": -1.75, "mean_absolute_difference_as_percent_of_the_mean_size": 5.4, "mean_absolute_difference_in_changes_between_members_as_percent_of_their_mean_size": 4.7}, "RPBE against r2SCAN": {"on_each_member's_sign": {"agree": 4, "disagree": 0}, "on_each_pair's_order": {"agree": 6, "disagree": 0}, "mean_difference": -4.02, "mean_absolute_difference_as_percent_of_the_mean_size": 12.5, "mean_absolute_difference_in_changes_between_members_as_percent_of_their_mean_size": 2.3}}}, {"quantity": "the strain at the peak, in per cent", "methods_and_checks": [{"for": ["-2 GPa", "4 GPa", "8 GPa"], "about": "The ideal strength is the first peak of the true stress against the engineering strain, along a path that keeps the cell's periodicity and the symmetry that the load leaves. It is an upper bound for a crystal with no defects, and real ones usually fail far below it. Each functional followed its own path in VASP 6.6.1 (a patched build). Values of this sort haven't been checked against measurements."}, {"for": ["0 GPa"], "about": "The ideal strength is the first peak of the true stress against the engineering strain, along a path that keeps the cell's periodicity and the symmetry that the load leaves. It is an upper bound for a crystal with no defects, and real ones usually fail far below it. Each functional followed its own path in VASP 6.6.1 (a patched build). On the cases calculated so far, the main method missed its check against published measurements, most of them taken from abstracts or at second hand: a crystal's lowest limit in shear differed from the stress at an indenter's first pop-in by 38% (1.9 GPa) at the median of 22 crystals, and was the higher in 12, and the order was right in 83% of the pairs whose measurements differ by over 30%."}], "members": [{"member": "-2 GPa", "r2SCAN": 24.5, "PBEsol": 24.5, "RPBE": 24.5}, {"member": "0 GPa", "r2SCAN": 24.5, "PBEsol": 24.5, "RPBE": 24.5}, {"member": "4 GPa", "r2SCAN": 24.5, "PBEsol": 24.5, "RPBE": 24.5}, {"member": "8 GPa", "r2SCAN": 24.5, "PBEsol": 24.5, "RPBE": 24.5}], "agreement": {"margin": 2.0, "all methods": {"on_each_member's_sign": {"agree": 4, "disagree": 0}, "on_each_pair's_order": {"agree": 0, "disagree": 0, "too_close_to_tell": 6}}, "PBEsol against r2SCAN": {"on_each_member's_sign": {"agree": 4, "disagree": 0}, "on_each_pair's_order": {"agree": 0, "disagree": 0, "too_close_to_tell": 6}, "mean_difference": 0.0, "mean_absolute_difference_as_percent_of_the_mean_size": 0.0, "mean_absolute_difference_in_changes_between_members_as_percent_of_their_mean_size": null}, "RPBE against r2SCAN": {"on_each_member's_sign": {"agree": 4, "disagree": 0}, "on_each_pair's_order": {"agree": 0, "disagree": 0, "too_close_to_tell": 6}, "mean_difference": 0.0, "mean_absolute_difference_as_percent_of_the_mean_size": 0.0, "mean_absolute_difference_in_changes_between_members_as_percent_of_their_mean_size": null}}}]}